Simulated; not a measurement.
{"title": "Ordered monolayers of R–OH (R = phenyl) on bare anatase TiO₂(101)", "method": "Plane-wave PAW DFT in VASP 6.6.1, at 0 K with no vibrations. rev-vdW-DF2 relaxed the structures, and r²SCAN+rVV10, optB88-vdW and BEEF-vdW are single points on those. The three vdW-DFs use VASP's recommended PAW datasets at 500 eV, and r²SCAN+rVV10 harder ones at 600 eV. The single points have real-space projectors, a dipole correction and on a metal a finer mesh of k-points than the relaxations. Smearing is Gaussian, of 0.15 eV on a metal and otherwise 0.03, and energies are extrapolated to none. At each density, rigid molecules with extended chains were packed from random starts, the learned potential PET-MAD-S with D3 relaxed and varied the best of those, and DFT relaxed the lowest few. The free molecule is the lowest of up to four conformers, with its chain extended. A second search on the potential began from the lowest arrangements of the heads and their protons that it had found with ethyl tails.", "known_errors": "This kind of calculation missed our marks against measured monolayers, each of which was compared at its measured density, or else at the one with the lowest energy per molecule. For 33 layers the change of work function was off by 0.5 to 0.6 eV (69 to 87%, by the functional), mostly too negative, which is about as poor as guessing one value. Only 8 of those were measured from a clean face, and there rev-vdW-DF2 was off by 0.4 eV (56%). The tilts of 22 were off by 23° (109%), mostly too large. The thicknesses of 13 were off by 18%, and the densities of 18 by 19%, both mostly too small. The energies are unchecked. A second, harder search of 55 random layers found a packing over 0.1 eV lower for 3 of them, by up to 0.3 eV (16%). It moved their changes of work function, which depend strongly on the packing, by about 0.14 eV (12%) on average, and by up to 1.6 eV. Finer k-points moved 16 layers' energies by at most 0.02 eV (0.3% on average). The layer is a perfect crystal with at most three molecules in its cell, on a flat face. So small a cell can space the heads unevenly, which overstates a layer's crowding. A real layer has disordered chains, domains and pinholes, and may rebuild the face, as thiolates do on Cu, Ag and Au by binding adatoms. The search started from the stated form of the head, with acidic protons free to move, so another form may be lower. No barrier to forming the layer, or to its falling apart, was calculated. The energies leave out the entropy that a gas loses on binding, and any solvent, so they don't by themselves say which density forms. ", "face": {"name": "bare anatase TiO₂(101)", "made": "The slab was cut from the bulk crystal, with 4 corrugated layers, of which the lowest is held. Its back is bare and relaxed. It keeps the lattice constants of r²SCAN+rVV10, and was relaxed again in each layer's own cell."}, "molecule": {"formula": "C₆H₆O", "smiles": "Oc1ccccc1", "R": "phenyl"}, "equation": "R–OH → RO* + H*", "notation": "* marks what is on the face, and a negative energy is downhill from the clean face and the gas. The H* is on one of the face's anions. A tilt is from the face's normal, and the thickness runs from the clean face's highest atom to each molecule's highest, both other than H, and is averaged over the cell's molecules. The change of work function is that of the vacuum level over the face, against that under the slab. It leaves out band bending.", "layers": [{"molecules_per_nm²": 5.17, "area_per_molecule_Å²": 19.3, "molecules_in_the_cell": 2, "k_points": "3×3", "energy_of_the_equation_per_molecule_eV": {"rev-vdW-DF2": -1.03, "r²SCAN+rVV10": -1.22, "optB88-vdW": -1.27, "BEEF-vdW": -0.64}, "energy_per_area_in_rev-vdW-DF2_eV_per_nm²": -5.3, "change_of_work_function_eV": {"rev-vdW-DF2": -1.68, "r²SCAN+rVV10": -1.57, "optB88-vdW": -1.68, "BEEF-vdW": -1.59}, "tilt_of_each_tail_degrees": [13, 12], "thickness_Å": 5.2, "each_molecule's_bonds_to_the_face_Å": ["O–Ti 1.85", "O–Ti 1.85"], "packings_relaxed_with_the_potential": 371, "DFT's_other_packings_above_it_eV_per_molecule": [0.0, 0.18]}, {"molecules_per_nm²": 3.45, "area_per_molecule_Å²": 29.0, "molecules_in_the_cell": 2, "k_points": "2×3", "energy_of_the_equation_per_molecule_eV": {"rev-vdW-DF2": -1.27, "r²SCAN+rVV10": -1.43, "optB88-vdW": -1.48, "BEEF-vdW": -0.97}, "energy_per_area_in_rev-vdW-DF2_eV_per_nm²": -4.4, "change_of_work_function_eV": {"rev-vdW-DF2": -1.16, "r²SCAN+rVV10": -1.08, "optB88-vdW": -1.17, "BEEF-vdW": -1.08}, "tilt_of_each_tail_degrees": [25, 50], "thickness_Å": 4.4, "each_molecule's_bonds_to_the_face_Å": ["O–Ti 1.86", "O–Ti 1.87"], "packings_relaxed_with_the_potential": 343, "DFT's_other_packings_above_it_eV_per_molecule": [0.06, 0.07]}, {"molecules_per_nm²": 2.58, "area_per_molecule_Å²": 38.7, "molecules_in_the_cell": 1, "k_points": "3×3", "energy_of_the_equation_per_molecule_eV": {"rev-vdW-DF2": -1.24, "r²SCAN+rVV10": -1.4, "optB88-vdW": -1.45, "BEEF-vdW": -0.93}, "energy_per_area_in_rev-vdW-DF2_eV_per_nm²": -3.2, "change_of_work_function_eV": {"rev-vdW-DF2": -0.98, "r²SCAN+rVV10": -0.91, "optB88-vdW": -0.99, "BEEF-vdW": -0.91}, "tilt_of_each_tail_degrees": [53], "thickness_Å": 3.8, "each_molecule's_bonds_to_the_face_Å": ["O–Ti 1.86"], "packings_relaxed_with_the_potential": 165, "DFT's_other_packings_above_it_eV_per_molecule": [0.07, 0.08]}], "between_the_densities": {"molecules_per_nm²_with_the_lowest_energy_per_molecule": {"rev-vdW-DF2": 3.45, "r²SCAN+rVV10": 3.45, "optB88-vdW": 3.45, "BEEF-vdW": 3.45}, "one_density_is_within_0.05_eV_of_the_lowest_in_every_method": true, "energy_of_each_added_molecule_eV": {"from 2.58 to 3.45 per nm²": {"rev-vdW-DF2": -1.4, "r²SCAN+rVV10": -1.5, "optB88-vdW": -1.6, "BEEF-vdW": -1.1}, "from 3.45 to 5.17 per nm²": {"rev-vdW-DF2": -0.6, "r²SCAN+rVV10": -0.8, "optB88-vdW": -0.8, "BEEF-vdW": 0.0}}, "note": "An added molecule's energy is a small difference between two layers, which magnifies their errors several times."}, "structure_of_one_layer": {"molecules_per_nm²": 5.17, "cell_Å": [[1.888, 5.124, 0.0], [-7.55, 0.0, 0.0], [0.0, 0.0, 36.0]], "atoms_Å": ["O -3.78 1.53 1.00 held", "Ti -3.78 3.12 1.88 held", "O -5.66 3.63 1.66 held", "O -3.78 5.08 2.40 held", "Ti -3.78 0.34 2.41 held", "O -3.78 2.17 3.38 held", "O -5.66 5.04 4.49", "Ti 0.00 1.65 5.31", "O -5.66 2.07 5.40", "O 0.00 3.57 5.99", "Ti -5.66 3.92 6.11", "O 0.00 0.64 6.89", "O -5.66 3.57 8.06", "Ti 0.00 0.26 8.79", "O -5.66 0.66 8.95", "O 0.00 2.13 9.58", "Ti -5.66 2.48 9.74", "O -5.66 4.36 10.41", "O -5.66 2.21 11.67", "Ti -5.66 4.07 12.28", "O 0.00 4.44 12.43", "O 0.00 0.75 13.14", "Ti -5.66 1.09 13.38", "O -5.66 2.99 14.00", "O -0.00 1.53 1.00 held", "Ti -0.00 3.12 1.88 held", "O -1.89 3.63 1.66 held", "O -0.00 5.08 2.40 held", "Ti -0.00 0.34 2.41 held", "O -0.00 2.17 3.38 held", "O -1.89 5.04 4.49", "Ti -3.77 1.64 5.31", "O -1.89 2.07 5.40", "O -3.77 3.57 5.99", "Ti -1.89 3.92 6.11", "O -3.77 0.64 6.89", "O -1.89 3.57 8.06", "Ti -3.77 0.26 8.79", "O -1.89 0.66 8.95", "O -3.77 2.12 9.58", "Ti -1.89 2.48 9.74", "O -1.89 4.36 10.41", "O -1.88 2.21 11.67", "Ti -1.89 4.07 12.28", "O -3.77 4.44 12.44", "O -3.77 0.75 13.14", "Ti -1.88 1.09 13.38", "O -1.88 2.99 14.00", "O 0.00 5.59 15.12", "C 0.00 5.30 16.42", "C 0.01 3.97 16.86", "C 0.01 3.68 18.22", "C 0.01 4.69 19.17", "C 0.01 6.02 18.74", "C 0.01 6.32 17.39", "H 0.00 3.16 16.11", "H 0.01 2.64 18.54", "H 0.02 4.45 20.24", "H 0.01 6.83 19.47", "H 0.01 7.36 17.05", "O -3.77 5.59 15.12", "C -3.77 5.30 16.42", "C -3.77 3.97 16.86", "C -3.76 3.68 18.22", "C -3.76 4.70 19.17", "C -3.76 6.02 18.74", "C -3.77 6.32 17.39", "H -3.77 3.16 16.11", "H -3.76 2.64 18.54", "H -3.76 4.45 20.24", "H -3.76 6.84 19.47", "H -3.77 7.36 17.05", "H -1.90 3.37 14.89", "H -5.66 3.37 14.89"]}, "run_times": ["rev-vdW-DF2 relaxation of a molecule in VASP, with the learned potential PET-MAD-S choosing the steps (13 atoms): 161 s on 32 vCPUs (AMD EPYC).", "single points of a molecule in VASP, in rev-vdW-DF2, optB88-vdW, BEEF-vdW (13 atoms): 359 s on 32 vCPUs (AMD EPYC).", "single points of a molecule in VASP, in r²SCAN+rVV10 (13 atoms): 249 s on 32 vCPUs (AMD EPYC).", "search over packings with the learned potential PET-MAD-S and D3, 12 runs (66 to 98 atoms): 515 to 953 s each on 32 vCPUs (AMD EPYC, Intel Xeon).", "rev-vdW-DF2 relaxation in VASP, with the learned potential PET-MAD-S choosing the steps, 12 runs (61 to 98 atoms): 543 to 1,430 s each on 32 vCPUs (AMD EPYC, Intel Xeon).", "rev-vdW-DF2 relaxation in VASP, with the learned potential PET-MAD-S choosing the steps, 3 runs (48 atoms): 684 to 905 s each on 16 vCPUs (AMD EPYC).", "single points in VASP, in rev-vdW-DF2, optB88-vdW, BEEF-vdW, 4 runs (61 to 98 atoms): 379 to 695 s each on 32 vCPUs (AMD EPYC).", "single points in VASP, in r²SCAN+rVV10, 5 runs (48 to 98 atoms): 663 to 1,668 s each on 32 vCPUs (AMD EPYC, Intel Xeon).", "single points in VASP, in rev-vdW-DF2, with spin, 3 runs (61 to 98 atoms): 339 to 692 s each on 32 vCPUs (AMD EPYC).", "single points in VASP, in rev-vdW-DF2, optB88-vdW, BEEF-vdW (48 atoms): 740 s on 16 vCPUs (AMD EPYC).", "search over packings with the learned potential PET-MAD-S and D3, 6 runs (57 to 61 atoms): 183 to 374 s each on 16 vCPUs (AMD EPYC, Intel Xeon)."]}